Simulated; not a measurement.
{"property": "cleavage with guests", "host": "RuAl", "host_structure": "B2", "plane": "(1 1 0)", "guest": "Mn on Ru sites", "coverage": "1.99 per nm², which is 1 in 4 of the plane's own cells", "series": ["The cleavage of B2 RuAl on (1 1 0), with guests on Ru sites, 1 in 4 cells", "The cleavage of B2 RuAl on (1 1 0), with Mn on Ru sites"], "definition": "The guests lie in an ordered sheet at the cut. The work of separation is the energy to part the crystal at a cut, per unit area, and so is the sum of the two new faces' energies. The rigid one moves the two sides apart with no atom relaxed, and the traction is its slope with the opening. The relaxed work's change for each guest is the guest's energy on the new face less that in the crystal, which is the segregation energy in Rice and Wang's theory of embrittlement. A negative one weakens the crystal. The number of guests is fixed, as in a fast fracture, and every cell is neutral. The relaxed work takes them from their lowest form in the crystal to their lowest on a face, and the rigid one parts the crystal as it has relaxed around them. The rigid values are those of one cut. The cut one layer further along, or one that leaves the guests on the other half, can be weaker. Other defects of the same atoms in the crystal, such as an interstitial guest beside a vacancy, weren't searched, and may be lower. The z axis is the plane's normal, so a slab's upper face is (1 1 0).", "method": "r²SCAN in VASP 6.6.1 (a patched build), on 56 sites that are 14.8 Å thick, in a cell of 7.30 × 7.30 Å at 71°, with about 12.5 Å of vacuum once they're apart. The learned potential PET-MAD ranked the plane's cuts, of which r²SCAN's lowest was taken, and searched the clean faces for a reconstruction in this cell. It then relaxed the guest from the faces' outermost Ru sites, and from each sort of Ru site in the crystal, in 23 relaxations. r²SCAN relaxed the lowest forms, and every value and structure here is DFT's. In the crystal the plane's lattice and the cell's lean were held, and its height relaxed on the coarser mesh, so the traction at no opening isn't quite zero. The guest started from 10.5 and 3.5 μB, which VASP spreads over all its valence electrons, so that its d shell gets under half. In the guest's relaxations, the host's own atoms were given moments only on a face whose clean form has some. Proposed forms in which a layer peels off were left out, since in a metastable crystal they begin another phase. So were clean faces on which the search's heat or hard shakes had put an atom on another element's site, or sunk one metal below another, which takes diffusion. The slab's middle, with 8 of its atoms, was held as in the crystal. The rest was relaxed on 12 k-points, and the energy is on 32 k-points, with Methfessel–Paxton smearing of 0.2 eV and, where its faces differ, a dipole correction. A relaxation had that only if the slab has a gap and its two vacuum levels differ by over 1 eV. The closed cell has the same points in the plane, and its cut was opened by lengthening its third vector, with fewer points along that as it opens, which can move the curve's tail by up to 3% of the work. All values are from plane waves to 600 eV and the PAW datasets Ru_sv_GW, Al and Mn_sv_GW. Stresses were corrected for the basis's Pulay stress. Moments, parallel on each face, were tried on any d elements among the atoms that lose bonds. A magnetic state is given if it's over 4 meV lower, so where moments are just setting in, a traction can be too high by a few per cent of the peak. PBEsol, RPBE and r²SCAN+rVV10 repeated the key energies, and the traction at r²SCAN's peak, as single points on its structures, strained to their own lattices, but for r²SCAN+rVV10, which is on r²SCAN's. The other functionals had the starting moments of r²SCAN's magnetic states, and tried no others. Bader's charges are from critic2. Neighbours are listed out to 3.15 Å, or to 1.22 times the nearest one's distance if that is more, and gaps are those on the k-mesh. There is no spin–orbit coupling, zero-point motion or temperature.", "known_errors": "Values of this sort haven't been checked against measurements. In a few tests, a finer k-mesh, a thicker slab or single points in a second code, our DFT code, moved a guest's change in the relaxed work by about 0.01 eV, or under 1% of its cell's work. A harder search of 9 random cases moved none by over 0.01 eV. Those forms are included, but a face, or a guest on a site, may have a lower one too. The changes in the rigid work and the traction depend far more on the guest's form, and on how it lies to the cut: with N in AlN, two equally low forms give the first as 0.0 and −1.0 eV. ", "doubts": ["Some of these results are doubtful; see the notes after them."], "change_in_the_relaxed_work_eV_per_guest": {"r2SCAN": -0.5, "PBEsol": -0.37, "RPBE": -0.36, "r2SCAN+rVV10": -0.54}, "agreement_on_that_change": "The methods agree on the sign. They span 0.18 eV, or 41% of their mean size.", "change_in_the_relaxed_work_percent": {"r2SCAN": -3.3, "PBEsol": -2.3, "RPBE": -2.7, "r2SCAN+rVV10": -3.2}, "change_in_the_rigid_work_eV_per_guest": {"r2SCAN": -0.4, "PBEsol": -0.26, "RPBE": -0.26, "r2SCAN+rVV10": -0.44}, "change_in_the_peak_traction_percent": {"r2SCAN": -3.5, "PBEsol": -2.2, "RPBE": -2.7, "r2SCAN+rVV10": -3.4}, "agreement_on_the_traction's_change": "The methods agree on the sign. They span 1.3 percentage points, or 44% of their mean size.", "relaxed_work_of_separation_J_per_m2": {"with_guests": {"r2SCAN": 4.71, "PBEsol": 4.95, "RPBE": 4.01, "r2SCAN+rVV10": 5.26}, "clean": {"r2SCAN": 4.87, "PBEsol": 5.06, "RPBE": 4.12, "r2SCAN+rVV10": 5.44}}, "peak_traction_GPa": {"with_guests": {"r2SCAN": 34.1, "PBEsol": 34.1, "RPBE": 29.3, "r2SCAN+rVV10": 35.4}, "clean": {"r2SCAN": 35.3, "PBEsol": 34.9, "RPBE": 30.1, "r2SCAN+rVV10": 36.6}}, "cut": {"bonds_broken_in_the_cell": "16 Ru–Al of 2.58 Å, 8 Ru–Ru of 2.98 Å, 8 Al–Al of 2.98 Å", "outermost_atoms": "4 Ru + 4 Al on both faces", "gap_between_its_atomic_planes_ang": 2.11}, "perfect_crystal_r2SCAN": {"space_group": "Pm-3m (221)", "conventional_cell_to_which_the_indices_refer": {"a_ang": 2.981}, "atoms": [{"element": "Ru", "neighbours_ang": "8 Al at 2.582, 6 Ru at 2.981", "bader_charge_e": -2.05}, {"element": "Al", "neighbours_ang": "8 Ru at 2.582, 6 Al at 2.981", "bader_charge_e": 2.05}]}, "guest_in_the_crystal_r2SCAN": {"distance_from_the_cut's_middle_ang": 1.06, "neighbours_ang": "8 Al at 2.685, 2 Ru at 2.863, 4 Ru at 2.899", "bader_charge_e": 0.13, "moment_muB": 3.39, "expansion_along_the_normal_ang": 0.02, "starts_on_the_coarser_mesh": [{"start": "one of the search's, from 10.5 μB on the guest", "ended": "as the one given"}, {"start": "one of the search's, from 3.5 μB on the guest", "energy_eV": 0.0}, {"start": "one of the search's, from 10.5 μB on the guest", "energy_eV": 0.0}], "structure": {"cell_ang": [[5.962, -4.216, 0.0], [5.962, 4.216, 0.0], [0.0, -2.108, 14.778]], "atoms_ang": ["Ru 0.000 2.051 0.991", "Al -1.537 -0.001 1.141", "Ru 0.000 4.214 3.164", "Al -1.480 2.103 3.149", "Ru 0.000 6.324 5.272", "Al -1.478 4.218 5.292", "Ru 0.000 8.431 7.395", "Al -1.488 6.324 7.378", "Ru 0.000 10.541 9.503", "Al -1.480 8.428 9.516", "Ru 0.000 12.704 11.676", "Al -1.487 10.540 11.619", "Al -1.547 12.555 13.724", "Ru 2.980 2.108 1.066", "Al 1.537 -0.001 1.141", "Ru 2.960 4.216 3.201", "Al 1.480 2.103 3.149", "Ru 2.983 6.324 5.270", "Al 1.478 4.218 5.292", "Ru 2.983 8.431 7.397", "Al 1.488 6.324 7.378", "Ru 2.960 10.540 9.466", "Al 1.480 8.428 9.516", "Ru 2.980 12.647 11.601", "Al 1.487 10.540 11.619", "Ru 2.863 14.755 13.723", "Al 1.547 12.555 13.724", "Ru 5.962 2.164 0.995", "Al 4.475 0.000 1.048", "Ru 5.962 4.215 3.185", "Al 4.482 2.111 3.151", "Ru 5.962 6.325 5.266", "Al 4.474 4.216 5.289", "Ru 5.962 8.430 7.401", "Al 4.484 6.322 7.375", "Ru 5.962 10.540 9.482", "Al 4.482 8.436 9.519", "Ru 5.962 12.592 11.672", "Al 4.425 10.540 11.526", "Ru 5.962 14.755 13.723", "Al 4.415 12.740 13.721", "Ru 8.943 2.108 1.066", "Al 7.449 0.000 1.048", "Ru 8.964 4.216 3.201", "Al 7.442 2.111 3.151", "Ru 8.941 6.324 5.270", "Al 7.450 4.216 5.289", "Ru 8.941 8.431 7.397", "Al 7.440 6.322 7.375", "Ru 8.964 10.540 9.466", "Al 7.442 8.436 9.519", "Ru 8.943 12.647 11.601", "Al 7.499 10.540 11.526", "Ru 9.061 14.755 13.723", "Al 7.509 12.740 13.721", "Mn 0.000 14.755 13.723"]}}, "guest_on_a_face_r2SCAN": {"face": "upper", "height_over_the_host's_outermost_atom_ang": 0.01, "neighbours_ang": "2 Al at 2.705, 4 Al at 2.726, 2 Ru at 2.834, 2 Ru at 2.923", "bader_charge_e": 0.28, "moment_muB": 3.8, "work_function_eV": {"upper_face": 4.66, "lower_face": 4.79}, "moment_muB_per_cell": 4.89, "starts_on_the_coarser_mesh": [{"start": "one of the search's, from 10.5 μB on the guest", "ended": "as the one given"}, {"start": "one of the search's, from 3.5 μB on the guest", "energy_eV": 0.0}, {"start": "one of the search's, from 10.5 μB on the guest", "energy_eV": 0.0}], "structure": {"cell_ang": [[5.962, -4.216, 0.0], [5.962, 4.216, 0.0], [0.0, 0.0, 25.1]], "atoms_ang": ["Ru 0.001 2.108 6.253", "Al -1.490 0.002 6.294", "Ru 0.001 4.215 8.372", "Al -1.490 2.108 8.351", "Ru 0.001 6.324 10.460", "Al -1.488 4.218 10.467", "Ru 0.001 8.432 12.574", "Al -1.490 6.324 12.574", "Ru 0.001 10.539 14.692", "Al -1.474 8.426 14.696", "Ru 0.001 12.689 16.871", "Al -1.490 10.539 16.819", "Al -1.577 12.533 18.870", "Ru 2.985 2.108 6.257", "Al 1.491 0.002 6.294", "Ru 2.982 4.216 8.373", "Al 1.491 2.108 8.351", "Ru 2.984 6.324 10.458", "Al 1.490 4.218 10.467", "Ru 2.982 8.432 12.574", "Al 1.491 6.324 12.574", "Ru 2.959 10.539 14.667", "Al 1.475 8.426 14.696", "Ru 2.982 12.647 16.757", "Al 1.491 10.539 16.819", "Ru 2.834 14.755 18.892", "Al 1.578 12.533 18.870", "Ru 5.963 2.108 6.253", "Al 4.472 -0.002 6.294", "Ru 5.963 4.216 8.372", "Al 4.474 2.108 8.355", "Ru 5.963 6.324 10.454", "Al 4.474 4.214 10.467", "Ru 5.963 8.432 12.574", "Al 4.472 6.324 12.574", "Ru 5.963 10.539 14.684", "Al 4.488 8.437 14.696", "Ru 5.963 12.605 16.871", "Al 4.427 10.539 16.712", "Ru 5.963 14.755 18.927", "Al 4.385 12.761 18.870", "Ru 8.940 2.108 6.257", "Al 7.453 -0.002 6.294", "Ru 8.944 4.216 8.373", "Al 7.451 2.108 8.355", "Ru 8.941 6.324 10.458", "Al 7.451 4.214 10.467", "Ru 8.944 8.432 12.574", "Al 7.453 6.324 12.574", "Ru 8.966 10.539 14.667", "Al 7.437 8.437 14.696", "Ru 8.944 12.647 16.757", "Al 7.499 10.539 16.712", "Ru 9.091 14.755 18.892", "Al 7.540 12.761 18.870", "Mn 0.001 14.755 18.939"]}}, "clean_slab_r2SCAN": {"work_function_eV": 4.8, "moment_muB_per_cell": 2.61, "largest_move_from_the_crystal's_sites_ang": 0.04}, "rigid_opening_with_guests_r2SCAN": {"columns": ["opening_ang", "energy_J_per_m2", "traction_GPa", "largest_moment_muB"], "rows": ["0 | 0.0 | 0.01 | 3.39", "0.25 | 0.37 | 25.9 | 3.51", "0.45 | 0.971 | 33.1 | 3.58", "0.57 | 1.382 | 34.1 | 3.62", "0.65 | 1.653 | 33.6 | 3.64", "0.9 | 2.439 | 28.8 | 3.68", "1.4 | 3.556 | 16.5 | 3.73", "2.2 | 4.374 | 5.76 | 3.75", "apart | 4.748 | – | 3.75"]}, "rigid_opening_clean_r2SCAN": {"columns": ["opening_ang", "energy_J_per_m2", "traction_GPa", "largest_moment_muB"], "rows": ["0 | 0.0 | 0.04 | –", "0.25 | 0.389 | 27.1 | –", "0.45 | 1.019 | 34.6 | –", "0.53 | 1.299 | 35.3 | –", "0.65 | 1.712 | 34.2 | 0.27", "0.9 | 2.511 | 29.4 | 0.34", "1.4 | 3.653 | 16.9 | 0.35", "2.2 | 4.492 | 5.88 | 0.33", "apart | 4.876 | – | 0.32"]}, "notes_on_the_results": {"doubts": ["From either of two starts, a single point for PBEsol's value kept under half the moments of the state that it repeats, so it may be another magnetic state's.", "From either of two starts, a single point for RPBE's value kept under half the moments of the state that it repeats, so it may be another magnetic state's.", "r²SCAN gave the host's atoms at the faces moments of up to 0.44 μB, though the crystal isn't a magnet. It tends to overstate metals' magnetism."]}, "run_times": ["r²SCAN relaxation of the crystal, in VASP (2 atoms): 242 s on 16 vCPUs (AMD EPYC).", "a search of cuts and their faces on the learned potential PET-MAD (14 atoms): 96 s on 16 vCPUs (AMD EPYC).", "r²SCAN relaxation of a slab, in VASP, 2 runs (14 atoms): 678 to 755 s each on 16 vCPUs (AMD EPYC, Intel Xeon).", "r²SCAN relaxation of a slab, from a shake, in VASP (14 atoms): 1,520 s on 16 vCPUs (AMD EPYC).", "a search of faces in a wider cell on the learned potential PET-MAD (56 atoms): 302 s on 16 vCPUs (AMD EPYC).", "r²SCAN relaxation of a slab, in VASP, 8 runs (56 atoms): 3,355 to 17,845 s each on 32 vCPUs (AMD EPYC, Intel Xeon).", "r²SCAN relaxation of a slab, from a shake, in VASP (56 atoms): 13,866 s on 32 vCPUs (AMD EPYC).", "a search of a guest's sites on the learned potential PET-MAD (56 atoms): 108 s on 16 vCPUs (AMD EPYC).", "r²SCAN single point of the closed cell, in VASP, 3 runs (56 atoms): 1,090 to 6,485 s each on 32 vCPUs (AMD EPYC).", "r²SCAN single point of a slab, in VASP, 5 runs (56 atoms): 4,129 to 13,936 s each on 32 vCPUs (AMD EPYC, Intel Xeon).", "r²SCAN single point of a partly opened cut, in VASP, 14 runs (56 atoms): 2,620 to 9,703 s each on 32 vCPUs (AMD EPYC, Intel Xeon).", "PBEsol relaxation of the crystal, in VASP (2 atoms): 28 s on 16 vCPUs (AMD EPYC).", "PBEsol single point of the closed cell, in VASP, 2 runs (56 atoms): 920 to 3,203 s each on 32 vCPUs (AMD EPYC, Intel Xeon).", "PBEsol single point of a slab, in VASP, 6 runs (56 atoms): 2,849 to 8,122 s each on 32 vCPUs (AMD EPYC, Intel Xeon).", "PBEsol single point of a partly opened cut, in VASP, 2 runs (56 atoms): 1,486 to 3,502 s each on 32 vCPUs (AMD EPYC, Intel Xeon).", "RPBE relaxation of the crystal, in VASP (2 atoms): 31 s on 16 vCPUs (AMD EPYC).", "RPBE single point of the closed cell, in VASP, 2 runs (56 atoms): 760 to 4,679 s each on 32 vCPUs (Intel Xeon).", "RPBE single point of a slab, in VASP, 6 runs (56 atoms): 4,161 to 8,494 s each on 32 vCPUs (AMD EPYC, Intel Xeon).", "RPBE single point of a partly opened cut, in VASP, 2 runs (56 atoms): 1,496 to 4,551 s each on 32 vCPUs (AMD EPYC).", "r²SCAN+rVV10 single point of the closed cell, in VASP, 2 runs (56 atoms): 1,974 to 5,431 s each on 32 vCPUs (Intel Xeon).", "r²SCAN+rVV10 single point of a slab, in VASP, 5 runs (56 atoms): 3,779 to 13,310 s each on 32 vCPUs (AMD EPYC, Intel Xeon).", "r²SCAN+rVV10 single point of a partly opened cut, in VASP, 2 runs (56 atoms): 1,692 to 6,486 s each on 32 vCPUs (Intel Xeon).", "r²SCAN relaxation of the crystal with its guest, in VASP, 3 runs (56 atoms): 10,560 to 12,983 s each on 32 vCPUs (AMD EPYC, Intel Xeon)."]}